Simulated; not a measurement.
{"material": "P4₂/nmc ZrO₂(001) on I4/mmm Bi₂O₂Te(112)", "family": "junctions of semiconductors and insulators", "design": {"substrate": "Bi2O2Te", "film": "ZrO2 P4_2/nmc", "fit": 1}, "method": "One abrupt interface between two stoichiometric slabs in vacuum, at 0 K, with the film strained to the substrate. Indices are on the axes of each space group's standard setting. Each crystal was relaxed beforehand in r²SCAN+rVV10 in VASP. The learned potential PET-MAD ranked its faces and endings, and with D3 chose the arrangement, and but for magnetic metals and some other magnets set the film's thinning and inner displacements and each slab's far face, which DFT holds as they are. r²SCAN+rVV10 in our DFT code (PAW, 480 eV, dipole correction) relaxed up to 6 Å on each side of the interface, and the same atoms of each slab alone, for up to three pairs of endings. The values are those of the pair with the highest work of separation less the cost of its two cuts, which is the potential's less what the bare slabs gain in DFT. Band edges are those of the unstrained bulk crystals in HSE06, plus any spin–orbit shift, lined up by the atoms' potentials in each slab's middle, and followed to the interface along any field there. The spin–orbit shifts of Bi₂O₂Te are HSE06's own, on that build. They're how far the whole zone's edges move, against the mean potential, when the coupling is turned on. The spin–orbit shifts of ZrO₂ are from r²SCAN in VASP.", "check_against_measurements": {"summary": "The valence offsets were compared with published measurements on 103 pairs, whatever face was measured, and the conduction offsets on 40, many of them derived from measured gaps. They were 0.91 and 0.93 eV off (root mean square). Half of the valence offsets were within 0.38 eV, but 19 missed by over 1 eV, and the worst by 3.9 eV. Sorted afterwards, those with a face that is said to be made neutral by a partly filled plane, or with a warning of a field, did no better than predicting no change, and those with a gap of over 6 eV were about 1.2 eV off. The work and the dipole are unchecked. About a fifth of the library was added after this comparison: most of its magnets, ordered alloys and semimetals, every crystal of over 24 atoms, and those with Pr, Nd or a noble gas.", "properties": {"valence offset": {"bar": "missed, with a mean error in a change of 0.92 eV, against a bar of 0.35 and 1.76 for predicting no change", "least_change_taken_as_resolved": "0.95 eV"}, "conduction offset": {"bar": "missed, with a mean error in a change of 0.70 eV, against a bar of 0.35 and 1.42 for predicting no change", "least_change_taken_as_resolved": "0.95 eV"}}}, "known_limit": "Our DFT code often warns that a k-mesh, which is shifted off Γ, lacks the crystal's symmetry. For 107 bulk crystals with that warning, the HSE06 gaps were within 0.1 eV of VASP's. Its effect on the slabs is untested.", "warnings": ["Nothing tests how far the two crystals would react in time, or whether this interface could be grown. Other faces, endings or oxygen contents can give very different values."], "caution": "Some of these results are doubtful; see the notes after them.", "substrate": {"formula": "Bi2O2Te", "space_group": "I4/mmm", "lattice_lengths_A": [3.98, 3.98, 12.696], "face": "(112)", "cells_in_the_ending": 1, "outer_planes_before_relaxing": "Bi, O₂Te at 0.8 Å, Bi at 1.6 Å, Bi at 2.6 Å", "on_the_relaxed_bare_face": "each element's outermost atom lies at a depth of 0.0 Å for Bi, 0.3 Å for Te and 0.5 Å for O", "hse06_gap_eV": 0.1, "r2scan_rvv10_gap_without_spin_orbit_coupling_eV": 0.18, "spin_orbit_coupling_included": true, "bare_ionisation_energy_eV": 4.63, "bare_electron_affinity_eV": 4.53}, "film": {"formula": "ZrO2", "space_group": "P4_2/nmc", "lattice_lengths_A": [3.596, 3.596, 5.201], "face": "(001)", "cells_in_the_ending": 1, "outer_planes_before_relaxing": "O, Zr at 1.0 Å, O at 2.1 Å, O at 2.6 Å", "on_the_relaxed_bare_face": "each element's outermost atom lies at a depth of 0.0 Å for O and 1.0 Å for Zr", "note": "The lattice lengths are the unstrained crystal's, and the bare levels the strained film's.", "hse06_gap_eV": 5.69, "r2scan_rvv10_gap_without_spin_orbit_coupling_eV": 4.58, "spin_orbit_coupling_included": true, "bare_ionisation_energy_eV": 8.97, "bare_electron_affinity_eV": 3.28}, "fit": "6 cells of ZrO₂(001) on 2 of Bi₂O₂Te(112), with [100] along [11-1], in 78.2 Å² and 216 atoms; the film is strained by +4.3% and −3.5% in the plane and +0.2% along its normal", "values": {"valence_offset_eV": -3.95, "conduction_offset_eV": 1.64, "work_of_separation_J_per_m2": 0.44, "shortest_distance_across_A": 2.36, "interface_dipole_eV": 0.38, "alignment": "straddling (type I), with the lower conduction edge in Bi₂O₂Te and the higher valence edge in Bi₂O₂Te"}, "standard_errors": {}, "definitions": {"valence_offset_eV": "The film's valence edge less the substrate's.", "conduction_offset_eV": "The film's conduction edge less the substrate's.", "work_of_separation_J_per_m2": "The energy to part the interface into two relaxed slabs, with the film still strained.", "shortest_distance_across_A": "The shortest distance between an atom of the substrate and one of the film.", "interface_dipole_eV": "How far joining raises the film's levels against the substrate's, from where a common vacuum level puts them."}, "search": ["the learned potential PET-MAD, with D3's dispersion, relaxed 32 placings, and has a work of separation of 0.57 J/m² for this one", "Bi₂O₂Te ends, before relaxing and in one cell of its face, in Bi, O₂Te at 0.8 Å, Bi at 1.6 Å, Bi at 2.6 Å", "ZrO₂ ends, before relaxing and in one cell of its face, in O, Zr at 1.0 Å, O at 2.1 Å, O at 2.6 Å"], "other_endings": [], "bonding": "shortest distance across 2.36 Å (O–Bi, the film's atom first); contacts within 1.17 times their covalent radii and 0.7 Å of both atoms' shortest: O–Bi 1.3 per nm² at 2.36 Å, Zr–Te 2.6 per nm² at 3.31–3.32 Å", "structure": {"cell_A": [[0.0, 6.944, 0.0], [-11.256, 0.0, 0.0], [0.0, 0.0, 56.0]], "symbols": "Bi O O Te Bi Bi O O Te Bi Bi O O Te Bi Bi O O Te Bi Bi O O Te Bi Bi O O Te Bi Bi O O Te Bi Bi O O Te Bi Bi O O Te Bi Bi O O Te Bi Bi O O Te Bi Bi O O Te Bi Bi O O Te Bi Bi O O Te Bi Bi O O Te Bi Bi O O Te Bi Bi O O Te Bi Bi O O Te Bi O Zr O O Zr O O Zr O O Zr O O Zr O O Zr O O Zr O O Zr O O Zr O O Zr O O Zr O O Zr O O Zr O O Zr O O Zr O O Zr O O Zr O O Zr O O Zr O O Zr O O Zr O O Zr O O Zr O O Zr O O Zr O O Zr O O Zr O O Zr O O Zr O O Zr O O Zr O O Zr O O Zr O O Zr O O Zr O O Zr O O Zr O O Zr O O Zr O O Zr O O Zr O O Zr O", "substrate_atoms": 90, "positions_from_the_learned_potential_A": [[-2.81, 0.49, 7.51], [-1.49, 5.73, 7.94], [-4.14, 5.73, 7.94], [-5.63, 2.13, 7.76], [-2.82, 4.11, 8.64], [-5.63, 6.27, 9.47], [-4.2, 4.5, 10.41], [-1.43, 4.5, 10.4], [-2.82, 1.05, 10.39], [-0.0, 2.87, 11.13], [-2.81, 5.06, 12.18], [-1.41, 3.37, 12.97], [-4.22, 3.37, 12.97], [-5.63, 6.84, 12.97], [-2.81, 1.68, 13.75], [-5.63, 3.92, 14.75], [-4.22, 2.23, 15.54], [-1.41, 2.23, 15.54], [-2.81, 5.7, 15.54], [-0.0, 0.54, 16.33], [-2.81, 2.78, 17.32], [-1.41, 1.09, 18.11], [-4.22, 1.09, 18.11], [-5.63, 4.56, 18.11], [-2.81, 6.34, 18.9], [-5.63, 1.64, 19.9], [-4.22, 6.89, 20.68], [-1.41, 6.89, 20.68], [-2.81, 3.42, 20.68], [-0.0, 5.2, 21.47], [-2.81, 0.5, 22.47], [-1.41, 5.75, 23.26], [-4.22, 5.75, 23.26], [-5.63, 2.28, 23.26], [-2.81, 4.09, 24.09], [-5.64, 6.28, 25.06], [-4.2, 4.66, 25.85], [-1.44, 4.66, 25.86], [-2.82, 1.12, 25.81], [-0.03, 2.91, 26.78], [-2.81, 5.1, 27.63], [-1.5, 3.45, 28.31], [-4.14, 3.45, 28.31], [-5.7, 0.07, 28.54], [-2.83, 1.79, 28.86], [-8.44, 0.49, 7.51], [-7.12, 5.73, 7.94], [-9.77, 5.73, 7.94], [-0.01, 2.13, 7.76], [-8.44, 4.11, 8.64], [-0.0, 6.27, 9.47], [-9.83, 4.5, 10.41], [-7.06, 4.5, 10.4], [-8.44, 1.05, 10.39], [-5.63, 2.87, 11.13], [-8.44, 5.06, 12.18], [-7.04, 3.37, 12.97], [-9.85, 3.37, 12.97], [0.0, 6.84, 12.97], [-8.44, 1.68, 13.75], [-11.26, 3.92, 14.75], [-9.85, 2.23, 15.54], [-7.04, 2.23, 15.54], [-8.44, 5.7, 15.54], [-5.63, 0.54, 16.33], [-8.44, 2.78, 17.32], [-7.04, 1.09, 18.11], [-9.85, 1.09, 18.11], [0.0, 4.56, 18.11], [-8.44, 6.34, 18.9], [-11.26, 1.64, 19.9], [-9.85, 6.89, 20.68], [-7.04, 6.89, 20.68], [-8.44, 3.42, 20.68], [-5.63, 5.2, 21.47], [-8.44, 0.5, 22.47], [-7.04, 5.75, 23.26], [-9.85, 5.75, 23.26], [0.0, 2.28, 23.26], [-8.44, 4.09, 24.1], [-11.25, 6.28, 25.06], [-9.83, 4.64, 25.84], [-7.05, 4.65, 25.84], [-8.44, 1.09, 25.63], [-5.61, 2.92, 26.77], [-8.45, 5.06, 27.66], [-7.12, 3.42, 28.33], [-9.78, 3.42, 28.33], [-11.2, 0.07, 28.53], [-8.45, 1.67, 28.57], [-10.29, 0.14, 48.49], [-8.42, 0.14, 47.62], [-8.42, 5.35, 46.64], [-10.31, 0.14, 45.89], [-10.34, 5.35, 44.87], [-8.46, 5.35, 43.92], [-10.34, 0.14, 43.27], [-8.46, 0.14, 42.32], [-8.47, 5.35, 41.24], [-10.34, 0.14, 40.74], [-10.34, 5.35, 39.65], [-8.46, 5.35, 38.66], [-10.34, 0.14, 38.1], [-8.46, 0.14, 37.11], [-8.92, 5.35, 36.08], [-10.77, 0.15, 35.36], [-10.33, 5.35, 34.41], [-8.49, 5.37, 33.43], [-10.35, 0.14, 32.66], [-8.46, 0.11, 31.89], [-8.45, 5.36, 30.8], [-6.54, 0.14, 48.49], [-4.66, 0.14, 47.62], [-4.67, 5.35, 46.64], [-6.56, 0.14, 45.89], [-6.59, 5.35, 44.87], [-4.71, 5.35, 43.92], [-6.59, 0.14, 43.27], [-4.71, 0.14, 42.32], [-4.71, 5.35, 41.24], [-6.59, 0.14, 40.74], [-6.59, 5.35, 39.65], [-4.71, 5.35, 38.66], [-6.59, 0.14, 38.1], [-4.71, 0.14, 37.11], [-5.19, 5.35, 36.09], [-7.05, 0.14, 35.34], [-6.55, 5.35, 34.4], [-4.73, 5.37, 33.48], [-6.57, 0.13, 32.66], [-4.68, 0.11, 31.82], [-4.43, 5.29, 30.9], [-2.79, 0.14, 48.49], [-0.91, 0.14, 47.62], [-0.92, 5.35, 46.64], [-2.81, 0.14, 45.89], [-2.84, 5.35, 44.87], [-0.96, 5.35, 43.92], [-2.84, 0.14, 43.27], [-0.96, 0.14, 42.32], [-0.96, 5.35, 41.24], [-2.84, 0.14, 40.74], [-2.83, 5.35, 39.65], [-0.96, 5.35, 38.66], [-2.84, 0.14, 38.1], [-0.96, 0.14, 37.11], [-1.4, 5.35, 36.08], [-3.28, 0.14, 35.39], [-2.81, 5.35, 34.41], [-0.96, 5.38, 33.48], [-2.83, 0.13, 32.74], [-0.98, 0.11, 31.82], [-1.2, 5.29, 30.89], [-10.29, 3.62, 48.49], [-8.42, 3.61, 47.62], [-8.42, 1.87, 46.64], [-10.31, 3.61, 45.89], [-10.34, 1.87, 44.87], [-8.46, 1.88, 43.92], [-10.34, 3.61, 43.27], [-8.46, 3.61, 42.32], [-8.47, 1.88, 41.24], [-10.34, 3.61, 40.74], [-10.34, 1.88, 39.65], [-8.46, 1.88, 38.66], [-10.34, 3.61, 38.1], [-8.46, 3.61, 37.11], [-8.92, 1.88, 36.09], [-10.78, 3.61, 35.35], [-10.32, 1.87, 34.38], [-8.48, 1.87, 33.44], [-10.34, 3.62, 32.68], [-8.46, 3.68, 31.89], [-8.45, 1.91, 30.85], [-6.54, 3.62, 48.49], [-4.66, 3.61, 47.62], [-4.67, 1.87, 46.64], [-6.56, 3.61, 45.89], [-6.59, 1.87, 44.87], [-4.71, 1.88, 43.92], [-6.59, 3.61, 43.27], [-4.71, 3.61, 42.32], [-4.71, 1.88, 41.24], [-6.59, 3.61, 40.74], [-6.59, 1.88, 39.65], [-4.71, 1.88, 38.66], [-6.59, 3.61, 38.1], [-4.71, 3.61, 37.11], [-5.2, 1.88, 36.1], [-7.04, 3.62, 35.34], [-6.57, 1.88, 34.39], [-4.74, 1.87, 33.47], [-6.58, 3.63, 32.68], [-4.65, 3.62, 31.93], [-4.33, 1.93, 30.89], [-2.79, 3.62, 48.49], [-0.91, 3.61, 47.62], [-0.92, 1.87, 46.64], [-2.81, 3.61, 45.89], [-2.84, 1.87, 44.87], [-0.96, 1.88, 43.92], [-2.84, 3.61, 43.27], [-0.96, 3.61, 42.32], [-0.96, 1.88, 41.24], [-2.84, 3.61, 40.74], [-2.83, 1.88, 39.65], [-0.96, 1.88, 38.66], [-2.84, 3.61, 38.1], [-0.96, 3.61, 37.11], [-1.41, 1.88, 36.09], [-3.28, 3.61, 35.41], [-2.81, 1.87, 34.4], [-0.96, 1.86, 33.47], [-2.82, 3.63, 32.86], [-1.0, 3.62, 31.92], [-1.31, 1.92, 30.88]], "relaxed_positions_A": [[-2.81, 0.49, 7.51], [-1.49, 5.73, 7.94], [-4.14, 5.73, 7.94], [-5.63, 2.13, 7.76], [-2.82, 4.11, 8.64], [-5.63, 6.27, 9.47], [-4.2, 4.5, 10.41], [-1.43, 4.5, 10.4], [-2.82, 1.05, 10.39], [-0.0, 2.87, 11.13], [-2.81, 5.06, 12.18], [-1.41, 3.37, 12.97], [-4.22, 3.37, 12.97], [-5.63, 6.84, 12.97], [-2.81, 1.68, 13.75], [-5.63, 3.92, 14.75], [-4.22, 2.23, 15.54], [-1.41, 2.23, 15.54], [-2.81, 5.7, 15.54], [0.0, 0.54, 16.33], [-2.81, 2.78, 17.32], [-1.41, 1.09, 18.11], [-4.22, 1.09, 18.11], [-5.63, 4.56, 18.11], [-2.81, 6.34, 18.9], [-5.63, 1.64, 19.9], [-4.22, 6.89, 20.68], [-1.41, 6.89, 20.68], [-2.81, 3.42, 20.68], [0.0, 5.2, 21.47], [-2.81, 0.5, 22.47], [-1.41, 5.75, 23.26], [-4.22, 5.75, 23.26], [-5.63, 2.28, 23.26], [-2.81, 4.08, 24.08], [-5.64, 6.31, 25.03], [-4.2, 4.66, 25.88], [-1.43, 4.66, 25.87], [-2.81, 1.11, 25.82], [-0.02, 2.96, 26.76], [-2.81, 5.08, 27.65], [-1.5, 3.43, 28.32], [-4.14, 3.43, 28.32], [-5.71, 0.04, 28.66], [-2.82, 1.75, 28.79], [-8.44, 0.49, 7.51], [-7.12, 5.73, 7.94], [-9.77, 5.73, 7.94], [-0.01, 2.13, 7.76], [-8.44, 4.11, 8.64], [-0.0, 6.27, 9.47], [-9.83, 4.5, 10.41], [-7.06, 4.5, 10.4], [-8.44, 1.05, 10.39], [-5.63, 2.87, 11.13], [-8.44, 5.06, 12.18], [-7.04, 3.37, 12.97], [-9.85, 3.37, 12.97], [0.0, 6.84, 12.97], [-8.44, 1.68, 13.75], [-11.26, 3.92, 14.75], [-9.85, 2.23, 15.54], [-7.04, 2.23, 15.54], [-8.44, 5.7, 15.54], [-5.63, 0.54, 16.33], [-8.44, 2.78, 17.32], [-7.04, 1.09, 18.11], [-9.85, 1.09, 18.11], [0.0, 4.56, 18.11], [-8.44, 6.34, 18.9], [-11.26, 1.64, 19.9], [-9.85, 6.89, 20.68], [-7.04, 6.89, 20.68], [-8.44, 3.42, 20.68], [-5.63, 5.2, 21.47], [-8.44, 0.5, 22.47], [-7.04, 5.75, 23.26], [-9.85, 5.75, 23.26], [0.0, 2.28, 23.26], [-8.44, 4.08, 24.08], [-11.24, 6.31, 25.03], [-9.84, 4.65, 25.84], [-7.05, 4.65, 25.84], [-8.44, 1.09, 25.64], [-5.62, 2.96, 26.75], [-8.45, 5.07, 27.66], [-7.11, 3.44, 28.32], [-9.78, 3.44, 28.33], [-11.18, 0.05, 28.66], [-8.44, 1.68, 28.55], [-10.28, 0.14, 48.5], [-8.4, 0.13, 47.63], [-8.4, 5.34, 46.64], [-10.29, 0.14, 45.9], [-10.32, 5.34, 44.88], [-8.44, 5.34, 43.93], [-10.32, 0.14, 43.28], [-8.45, 0.14, 42.33], [-8.45, 5.34, 41.25], [-10.32, 0.14, 40.74], [-10.32, 5.34, 39.66], [-8.44, 5.35, 38.67], [-10.32, 0.14, 38.11], [-8.45, 0.14, 37.11], [-8.9, 5.34, 36.11], [-10.74, 0.14, 35.39], [-10.34, 5.35, 34.41], [-8.49, 5.36, 33.47], [-10.35, 0.13, 32.69], [-8.46, 0.1, 31.88], [-8.45, 5.33, 30.83], [-6.52, 0.14, 48.5], [-4.65, 0.13, 47.63], [-4.65, 5.34, 46.64], [-6.54, 0.14, 45.9], [-6.57, 5.34, 44.88], [-4.69, 5.34, 43.93], [-6.57, 0.14, 43.28], [-4.69, 0.14, 42.33], [-4.7, 5.34, 41.25], [-6.57, 0.14, 40.74], [-6.57, 5.34, 39.66], [-4.69, 5.35, 38.67], [-6.57, 0.14, 38.11], [-4.69, 0.14, 37.11], [-5.18, 5.35, 36.12], [-7.02, 0.14, 35.38], [-6.56, 5.35, 34.41], [-4.74, 5.36, 33.52], [-6.58, 0.12, 32.69], [-4.69, 0.11, 31.8], [-4.37, 5.27, 30.94], [-2.77, 0.14, 48.5], [-0.89, 0.13, 47.63], [-0.9, 5.34, 46.64], [-2.79, 0.14, 45.9], [-2.82, 5.34, 44.88], [-0.94, 5.34, 43.93], [-2.82, 0.14, 43.28], [-0.94, 0.14, 42.33], [-0.94, 5.34, 41.25], [-2.82, 0.14, 40.74], [-2.82, 5.34, 39.66], [-0.94, 5.35, 38.67], [-2.82, 0.14, 38.11], [-0.94, 0.14, 37.11], [-1.38, 5.35, 36.11], [-3.26, 0.14, 35.42], [-2.81, 5.35, 34.41], [-0.96, 5.37, 33.51], [-2.83, 0.13, 32.76], [-0.97, 0.11, 31.8], [-1.28, 5.28, 30.93], [-10.28, 3.61, 48.5], [-8.4, 3.61, 47.63], [-8.4, 1.87, 46.64], [-10.29, 3.61, 45.9], [-10.32, 1.87, 44.88], [-8.44, 1.87, 43.93], [-10.32, 3.61, 43.28], [-8.45, 3.61, 42.33], [-8.45, 1.87, 41.25], [-10.32, 3.61, 40.74], [-10.32, 1.87, 39.66], [-8.44, 1.87, 38.67], [-10.32, 3.61, 38.11], [-8.45, 3.61, 37.11], [-8.9, 1.88, 36.12], [-10.75, 3.61, 35.39], [-10.33, 1.87, 34.39], [-8.49, 1.86, 33.48], [-10.34, 3.62, 32.72], [-8.46, 3.66, 31.91], [-8.45, 1.91, 30.9], [-6.52, 3.61, 48.5], [-4.65, 3.61, 47.63], [-4.65, 1.87, 46.64], [-6.54, 3.61, 45.9], [-6.57, 1.87, 44.88], [-4.69, 1.87, 43.93], [-6.57, 3.61, 43.28], [-4.69, 3.61, 42.33], [-4.7, 1.87, 41.25], [-6.57, 3.61, 40.74], [-6.57, 1.87, 39.66], [-4.69, 1.87, 38.67], [-6.57, 3.61, 38.11], [-4.69, 3.61, 37.11], [-5.18, 1.87, 36.13], [-7.02, 3.61, 35.38], [-6.57, 1.87, 34.4], [-4.75, 1.86, 33.51], [-6.58, 3.62, 32.72], [-4.65, 3.61, 31.94], [-4.33, 1.93, 30.94], [-2.77, 3.61, 48.5], [-0.89, 3.61, 47.63], [-0.9, 1.87, 46.64], [-2.79, 3.61, 45.9], [-2.82, 1.87, 44.88], [-0.94, 1.87, 43.93], [-2.82, 3.61, 43.28], [-0.94, 3.61, 42.33], [-0.94, 1.87, 41.25], [-2.82, 3.61, 40.74], [-2.82, 1.87, 39.66], [-0.94, 1.87, 38.67], [-2.82, 3.61, 38.11], [-0.94, 3.61, 37.11], [-1.38, 1.87, 36.11], [-3.26, 3.61, 35.44], [-2.81, 1.87, 34.4], [-0.96, 1.85, 33.5], [-2.82, 3.61, 32.9], [-1.01, 3.62, 31.93], [-1.33, 1.93, 30.93]], "largest_force_eV_per_A": 0.044}, "notes_on_the_results": {"warnings": ["Spin–orbit coupling may close or invert Bi₂O₂Te's gap, so its edges may be out by a few tenths of an eV.", "The comparison with measurements had no search of the whole zone, and took every spin–orbit shift from r²SCAN, so it doesn't test how the edges of Bi₂O₂Te are found here."]}, "run_times": ["structure search with the learned potential PET-MAD and D3 (216 atoms): 658 s on 16 vCPUs (AMD EPYC).", "r²SCAN+rVV10 potentials and edges of a bulk crystal in our DFT code, 2 runs (5 to 6 atoms): 4 to 5 s each on 16 vCPUs (AMD EPYC, Intel Xeon).", "HSE06 band edges of a bulk crystal in our DFT code, 2 runs (5 to 6 atoms): 6 s each on 16 vCPUs (AMD EPYC).", "r²SCAN+rVV10 relaxation of a slab in our DFT code, 3 runs (90 to 216 atoms): 96 to 1,399 s each on 16 vCPUs (AMD EPYC, Intel Xeon).", "r²SCAN+rVV10 single point of a slab in our DFT code, 3 runs (90 to 216 atoms): 64 to 536 s each on 16 vCPUs (AMD EPYC, Intel Xeon).", "HSE06 band edges of Bi₂O₂Te, at listed points and over the zone, in our DFT code (5 atoms): 12 s on 16 vCPUs (AMD EPYC).", "HSE06 band edges of Bi₂O₂Te over the zone, without and with spin–orbit coupling, each started from r²SCAN, in our DFT code (5 atoms): 234 s on 16 vCPUs (Intel Xeon).", "HSE06 band edges of ZrO₂, at listed points and over the zone, in our DFT code (6 atoms): 6 s on 16 vCPUs (Intel Xeon)."]}